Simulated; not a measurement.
{"material": "amorphous Si₇₄Al₂₆ oxynitride with 35% N", "family": "silicate, aluminate and oxynitride glasses", "design": {"Al": 26, "Mg": 0, "Sr": 0, "La": 0, "Y": 0, "Sc": 0, "Ta": 0, "Ti": 0, "nitrogen": 35}, "nominal_atomic_percent": {"Si": 28.55, "Al": 10.03, "O": 39.92, "N": 21.49}, "method": "One small cell of this glass, which a learned potential quenched from the melt. r²SCAN in the DFT code relaxed the atoms without spin, in a cell whose volume the potential had set, and HSE06 was run on the result. A gap lies between a cell's highest filled and lowest empty levels at Γ, so tail and defect states count. The formation energy is from the elements' crystals and O₂ and N₂ molecules, with no correction. The quench is many orders of magnitude faster than any real melt's, and the glass has no hydrogen or pores, so a deposited film may be denser or lighter. This composition may crystallise, unmix or lose nitrogen when it is really melted.", "check_against_measurements": "None of these values has been checked against measurements.", "atoms_in_the_cell": {"Al": 8, "N": 16, "O": 32, "Si": 22}, "shows_crystalline_order": false, "formation_energy_ev_per_atom": -2.274, "r2scan_gap_ev": 3.764, "hse06_gap_ev": 4.746, "relaxation": {"converged": true, "steps": 7, "energy_change_ev": -0.076, "largest_force_left_ev_per_angstrom": 0.012}, "structure_from_the_learned_potential": {"cubic_cell_side_angstrom": 9.892, "positions_angstrom": {"Al": [[2.328, 7.659, 4.193], [2.491, 0.18, 3.337], [7.845, 5.449, 2.347], [7.847, 7.974, 8.398], [6.198, 5.885, 5.044], [0.124, 3.48, 5.875], [3.077, 7.461, 1.611], [0.374, 0.871, 0.967]], "N": [[5.353, 9.815, 5.124], [6.333, 9.153, 2.406], [9.592, 4.761, 2.113], [9.572, 7.355, 8.705], [2.346, 6.818, 5.829], [0.797, 4.773, 4.712], [3.443, 1.659, 3.911], [2.227, 1.093, 1.639], [4.454, 2.399, 1.378], [3.463, 3.889, 7.927], [1.244, 9.155, 4.25], [6.322, 4.664, 1.425], [1.063, 2.278, 7.079], [4.817, 7.169, 1.013], [1.156, 4.85, 9.507], [3.615, 8.554, 3.155]], "O": [[6.91, 8.479, 9.717], [8.531, 2.85, 5.149], [5.818, 2.638, 4.963], [8.385, 9.18, 4.184], [0.348, 0.157, 9.089], [7.197, 4.817, 4.067], [9.8, 2.477, 0.582], [8.422, 1.699, 7.997], [9.104, 9.672, 1.695], [4.432, 8.271, 7.103], [9.61, 7.305, 5.502], [7.073, 2.544, 2.715], [8.125, 7.169, 2.416], [5.589, 5.438, 8.809], [8.654, 4.764, 9.409], [4.531, 9.705, 0.373], [3.647, 4.995, 0.561], [1.965, 8.665, 7.808], [7.01, 8.13, 6.892], [6.711, 2.06, 0.103], [6.163, 3.121, 7.703], [3.808, 1.699, 6.5], [2.229, 3.81, 2.599], [9.568, 9.762, 6.525], [1.814, 8.17, 0.554], [5.373, 5.14, 6.279], [2.002, 6.418, 2.854], [0.077, 5.191, 7.021], [6.087, 0.525, 7.726], [2.962, 6.438, 8.396], [5.699, 7.294, 4.331], [2.944, 1.473, 8.962]], "Si": [[8.06, 8.797, 2.608], [1.127, 4.94, 3.052], [3.624, 1.129, 0.493], [0.987, 8.443, 9.081], [3.125, 2.488, 2.486], [6.139, 2.931, 1.386], [5.137, 4.367, 7.655], [5.689, 8.624, 0.879], [7.207, 3.1, 4.254], [9.797, 5.649, 8.633], [6.847, 1.827, 8.378], [0.785, 6.1, 5.756], [9.859, 1.05, 7.617], [2.769, 2.332, 7.566], [4.625, 1.506, 5.104], [3.003, 7.55, 7.227], [9.802, 4.064, 0.57], [5.274, 8.74, 3.732], [9.71, 8.928, 5.097], [5.207, 5.598, 0.514], [5.743, 9.168, 6.703], [2.779, 4.971, 9.074]]}}, "structure_relaxed_by_dft": {"cubic_cell_side_angstrom": 9.892, "positions_angstrom": {"Al": [[2.346, 7.671, 4.195], [2.483, 0.176, 3.338], [7.847, 5.465, 2.341], [7.867, 8.015, 8.414], [6.141, 5.857, 5.004], [0.139, 3.468, 5.861], [3.087, 7.45, 1.602], [0.362, 0.863, 0.983]], "N": [[5.334, 9.811, 5.138], [6.335, 9.165, 2.42], [9.586, 4.767, 2.102], [9.572, 7.342, 8.708], [2.361, 6.813, 5.827], [0.802, 4.769, 4.708], [3.442, 1.66, 3.904], [2.219, 1.088, 1.637], [4.443, 2.416, 1.372], [3.469, 3.892, 7.951], [1.252, 9.151, 4.273], [6.326, 4.672, 1.419], [1.064, 2.268, 7.083], [4.833, 7.184, 0.994], [1.161, 4.84, 9.507], [3.617, 8.563, 3.141]], "O": [[6.944, 8.5, 9.745], [8.554, 2.831, 5.114], [5.834, 2.629, 4.946], [8.381, 9.167, 4.197], [0.348, 0.141, 9.09], [7.196, 4.811, 4.068], [9.809, 2.473, 0.584], [8.413, 1.688, 7.997], [9.105, 9.67, 1.72], [4.439, 8.262, 7.13], [9.621, 7.292, 5.503], [7.088, 2.537, 2.703], [8.114, 7.179, 2.412], [5.573, 5.431, 8.812], [8.662, 4.749, 9.392], [4.547, 9.716, 0.378], [3.642, 5.017, 0.582], [1.967, 8.666, 7.797], [7.016, 8.161, 6.919], [6.704, 2.067, 0.095], [6.187, 3.131, 7.681], [3.818, 1.737, 6.494], [2.187, 3.79, 2.566], [9.553, 9.762, 6.522], [1.809, 8.151, 0.548], [5.336, 5.144, 6.269], [2.007, 6.412, 2.855], [0.101, 5.182, 7.025], [6.059, 0.53, 7.755], [2.937, 6.448, 8.409], [5.669, 7.286, 4.326], [2.958, 1.462, 8.948]], "Si": [[8.052, 8.8, 2.623], [1.12, 4.944, 3.042], [3.62, 1.13, 0.497], [1.0, 8.428, 9.073], [3.105, 2.478, 2.477], [6.134, 2.939, 1.386], [5.142, 4.364, 7.656], [5.703, 8.645, 0.886], [7.22, 3.093, 4.238], [9.811, 5.641, 8.635], [6.834, 1.831, 8.378], [0.803, 6.096, 5.761], [9.852, 1.035, 7.614], [2.777, 2.341, 7.573], [4.625, 1.517, 5.097], [3.003, 7.544, 7.222], [9.802, 4.057, 0.569], [5.268, 8.745, 3.729], [9.709, 8.913, 5.098], [5.2, 5.607, 0.521], [5.732, 9.174, 6.718], [2.783, 4.985, 9.093]]}}, "run_times": ["a learned potential's quench at 7 K/ps in LAMMPS, 4 melts to a run, 4 runs (399 to 402 atoms): 3,073 to 5,787 s each on 4 vCPUs (AMD EPYC, Intel Xeon).", "a learned potential's quench of 6 small cells in LAMMPS (83 atoms): 258 s on 4 vCPUs (AMD EPYC).", "r²SCAN relaxation, 6 runs (78 to 83 atoms): 13 to 26 s each on 16 vCPUs (AMD EPYC, Intel Xeon).", "r²SCAN single point, 6 runs (78 to 83 atoms): 6 to 13 s each on 16 vCPUs (AMD EPYC, Intel Xeon).", "HSE06 single point, 6 runs (78 to 83 atoms): 13 to 21 s each on 16 vCPUs (AMD EPYC, Intel Xeon)."]}